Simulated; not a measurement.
{"formula": "Y2WC2", "space_group": "P4_2/mnm", "property": "plasma frequency and Fermi velocity", "method": {"name": "r²SCAN", "program": "The DFT code and BoltzTraP2 26.3.1", "known_error": "In our tests on 28 metals, its plasma frequencies missed the measured ones by 13% in the median and were mostly too high, most of all in the magnets Fe and FeSn, at 1.7 and 2.6 times the measured."}, "notes": ["BoltzTraP2 interpolated the bands from 175 irreducible k-points. The sums over the Fermi surface are at 300 K, without spin–orbit coupling. The plasma frequency is Drude's, unscreened. All electrons are taken to have one mean free path λ, which isn't calculated. Correlations that make electrons heavier are left out."], "structure": {"cell": {"a": 5.727, "c": 9.893}, "sites": [["Y", "8j", 0.1996, 0.1996, 0.3425], ["W", "4f", 0.1778, 0.1778, 0], ["C", "4c", 0, 0.5, 0], ["C", "4e", 0, 0, 0.1526]], "relaxed_in": "r²SCAN", "starting_structure": "a guess, made by putting other elements into another crystal's structure, and relaxing or resizing it with learned potentials"}, "values": {"plasma_frequency_eV": 2.33, "rms_fermi_velocity_1e5_m_per_s": 3.0, "resistivity_times_mean_free_path_1e-16_ohm_m2": 28.6, "lowest_plasma_frequency_eV": 2.01, "highest_plasma_frequency_eV": 2.47, "resistivity_times_mean_free_path_along_best_axis_1e-16_ohm_m2": 26.1, "resistivity_times_mean_free_path_along_worst_axis_1e-16_ohm_m2": 35.4}, "ground_state": {"method": "r²SCAN", "program": "dft", "energy_above_hull_meV_per_atom": 0, "magnetic_order": "none"}, "notes_on_the_results": {"notes": ["The plasma frequency is 2.47 eV in the ab plane and 2.01 along c, with a root mean square of 2.33. On their own k-mesh, these sums have 0.37 states per eV and atom at the Fermi level.", "The resistivity times λ is 26.1 × 10⁻¹⁶ Ω m² in the ab plane and 35.4 along c, with a harmonic mean of 28.6."]}, "run_times": {"this_property": ["r²SCAN single point with band energies, 5 runs (20 atoms, 150 k-points): from 11 s (bands at 32 k-points) to 34 s (bands at 320 k-points) on 16 vCPUs (AMD EPYC), summing to 1.8 min.", "BoltzTraP2, band interpolation and Boltzmann transport, 3 runs (20 atoms, 6 bands): from 3 s (32 irreducible k-points) to 3 s (175 irreducible k-points) on 4 vCPUs (AMD EPYC), summing to 9 s.", "Together these used 29 vCPU-minutes."]}}